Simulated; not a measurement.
{"series": "Diffusion of P in place of Si, with one Si vacancy, along grain boundaries of CoSi2 (fluorite)", "what_changes": "the boundary", "about": "These values are gathered from the members' own records, and the series may have further members that aren't given here. A pair of members is compared in the methods that have both. The methods disagree on it if two put it in opposite orders, each by more than any stated margin, and it's otherwise too close to tell if one is within that margin. Signs are counted likewise. A percentage is null where the mean size is within the margin. Agreement between methods doesn't show that they're right.", "quantities": [{"quantity": "migration barrier in the easiest direction, in eV", "methods_and_checks": ["r²SCAN forms and saddles in the DFT code, from a learned potential's search, with the other methods as single points on those structures, scaled to their own lattices. They're at 0 K, with one defect in a small periodic cell. Each migration barrier counts from the lowest state in its own cell, so a boundary that binds the mover can have a higher one than the crystal and still carry more. A migration barrier leaves out the cost of forming the defect. Antisites weren't sought beside a guest, while one of the host's own defects stands for any small group that was found with that atom less or more. Too few measurements could be compared to pass or fail our migration barriers in conducting compounds. The mean error of r²SCAN was 1.56 eV for 3 loosely measured activation energies of guests in films of TiN (205% of their size, with all of ours too high). Such measurements disagree widely, and a film may have open gaps between its grains. "], "members": [{"member": "Σ3 (112)[1-10] symmetric tilt boundary", "r²SCAN": 1.96, "PBEsol": 1.78, "RPBE": 1.63}, {"member": "Σ11 (113)[1-10] symmetric tilt boundary", "note": "At the boundary a lone Si vacancy's lowest form has antisites in r²SCAN. Those weren't sought systematically beside the guest, so the pair may be only metastable, and its values don't compare with that vacancy's.", "r²SCAN": 2.01, "PBEsol": 1.9, "RPBE": 1.64}, {"member": "Σ5 (310)[001] symmetric tilt boundary", "note": "For P in place of Si, with one Si vacancy, at the boundary: its route along [001] passes a form with an atom on another element's site, and such routes weren't sought systematically. At the boundary a lone Si vacancy's lowest form has antisites in r²SCAN. Those weren't sought systematically beside the guest, so the pair may be only metastable, and its values don't compare with that vacancy's.", "r²SCAN": 2.39, "PBEsol": 2.11, "RPBE": 2.01}], "agreement": {"margin": 0.05, "all methods": {"on_each_member's_sign": {"agree": 3, "disagree": 0}, "on_each_pair's_order": {"agree": 2, "disagree": 0, "too_close_to_tell": 1}}, "PBEsol against r²SCAN": {"on_each_member's_sign": {"agree": 3, "disagree": 0}, "on_each_pair's_order": {"agree": 2, "disagree": 0, "too_close_to_tell": 1}, "mean_difference": -0.19, "mean_absolute_difference_as_percent_of_the_mean_size": 9.0, "mean_absolute_difference_in_changes_between_members_as_percent_of_their_mean_size": 39.5}, "RPBE against r²SCAN": {"on_each_member's_sign": {"agree": 3, "disagree": 0}, "on_each_pair's_order": {"agree": 2, "disagree": 0, "too_close_to_tell": 1}, "mean_difference": -0.36, "mean_absolute_difference_as_percent_of_the_mean_size": 17.0, "mean_absolute_difference_in_changes_between_members_as_percent_of_their_mean_size": 11.6}}}, {"quantity": "segregation energy of the lowest state, in eV (negative where it's bound)", "methods_and_checks": ["r²SCAN forms and saddles in the DFT code, from a learned potential's search, with the other methods as single points on those structures, scaled to their own lattices. They're at 0 K, with one defect in a small periodic cell. Each migration barrier counts from the lowest state in its own cell, so a boundary that binds the mover can have a higher one than the crystal and still carry more. A migration barrier leaves out the cost of forming the defect. Antisites weren't sought beside a guest, while one of the host's own defects stands for any small group that was found with that atom less or more. Too few measurements could be compared to pass or fail our migration barriers in conducting compounds. The mean error of r²SCAN was 1.56 eV for 3 loosely measured activation energies of guests in films of TiN (205% of their size, with all of ours too high). Such measurements disagree widely, and a film may have open gaps between its grains. The perfect crystal's energy, from which a segregation energy counts, is corrected to a cell of 324 sites, by r²SCAN's change there, in every method. "], "members": [{"member": "Σ3 (112)[1-10] symmetric tilt boundary", "r²SCAN": -0.8, "PBEsol": -0.83, "RPBE": -0.66}, {"member": "Σ11 (113)[1-10] symmetric tilt boundary", "note": "At the boundary a lone Si vacancy's lowest form has antisites in r²SCAN. Those weren't sought systematically beside the guest, so the pair may be only metastable, and its values don't compare with that vacancy's.", "r²SCAN": -1.55, "PBEsol": -1.6, "RPBE": -1.31}, {"member": "Σ5 (310)[001] symmetric tilt boundary", "note": "For P in place of Si, with one Si vacancy, at the boundary: its route along [001] passes a form with an atom on another element's site, and such routes weren't sought systematically. At the boundary a lone Si vacancy's lowest form has antisites in r²SCAN. Those weren't sought systematically beside the guest, so the pair may be only metastable, and its values don't compare with that vacancy's.", "r²SCAN": -1.91, "PBEsol": -1.74, "RPBE": -1.6}], "agreement": {"margin": 0.05, "all methods": {"on_each_member's_sign": {"agree": 3, "disagree": 0}, "on_each_pair's_order": {"agree": 3, "disagree": 0}}, "PBEsol against r²SCAN": {"on_each_member's_sign": {"agree": 3, "disagree": 0}, "on_each_pair's_order": {"agree": 3, "disagree": 0}, "mean_difference": 0.03, "mean_absolute_difference_as_percent_of_the_mean_size": 5.9, "mean_absolute_difference_in_changes_between_members_as_percent_of_their_mean_size": 19.8}, "RPBE against r²SCAN": {"on_each_member's_sign": {"agree": 3, "disagree": 0}, "on_each_pair's_order": {"agree": 3, "disagree": 0}, "mean_difference": 0.23, "mean_absolute_difference_as_percent_of_the_mean_size": 16.2, "mean_absolute_difference_in_changes_between_members_as_percent_of_their_mean_size": 15.3}}}, {"quantity": "migration barrier in the easiest direction less the perfect crystal's, in eV", "methods_and_checks": ["r²SCAN forms and saddles in the DFT code, from a learned potential's search, with the other methods as single points on those structures, scaled to their own lattices. They're at 0 K, with one defect in a small periodic cell. Each migration barrier counts from the lowest state in its own cell, so a boundary that binds the mover can have a higher one than the crystal and still carry more. A migration barrier leaves out the cost of forming the defect. Antisites weren't sought beside a guest, while one of the host's own defects stands for any small group that was found with that atom less or more. Too few measurements could be compared to pass or fail our migration barriers in conducting compounds. The mean error of r²SCAN was 1.56 eV for 3 loosely measured activation energies of guests in films of TiN (205% of their size, with all of ours too high). Such measurements disagree widely, and a film may have open gaps between its grains. "], "members": [{"member": "Σ3 (112)[1-10] symmetric tilt boundary", "r²SCAN": -0.04, "PBEsol": -0.1, "RPBE": -0.14}, {"member": "Σ11 (113)[1-10] symmetric tilt boundary", "note": "At the boundary a lone Si vacancy's lowest form has antisites in r²SCAN. Those weren't sought systematically beside the guest, so the pair may be only metastable, and its values don't compare with that vacancy's.", "r²SCAN": 0.01, "PBEsol": 0.02, "RPBE": -0.13}, {"member": "Σ5 (310)[001] symmetric tilt boundary", "note": "For P in place of Si, with one Si vacancy, at the boundary: its route along [001] passes a form with an atom on another element's site, and such routes weren't sought systematically. At the boundary a lone Si vacancy's lowest form has antisites in r²SCAN. Those weren't sought systematically beside the guest, so the pair may be only metastable, and its values don't compare with that vacancy's.", "r²SCAN": 0.39, "PBEsol": 0.23, "RPBE": 0.24}], "agreement": {"margin": 0.05, "all methods": {"on_each_member's_sign": {"agree": 1, "disagree": 0, "too_close_to_tell": 2}, "on_each_pair's_order": {"agree": 2, "disagree": 0, "too_close_to_tell": 1}}, "PBEsol against r²SCAN": {"on_each_member's_sign": {"agree": 1, "disagree": 0, "too_close_to_tell": 2}, "on_each_pair's_order": {"agree": 2, "disagree": 0, "too_close_to_tell": 1}, "mean_difference": -0.07, "mean_absolute_difference_as_percent_of_the_mean_size": 52.3, "mean_absolute_difference_in_changes_between_members_as_percent_of_their_mean_size": 39.5}, "RPBE against r²SCAN": {"on_each_member's_sign": {"agree": 1, "disagree": 0, "too_close_to_tell": 2}, "on_each_pair's_order": {"agree": 2, "disagree": 0, "too_close_to_tell": 1}, "mean_difference": -0.13, "mean_absolute_difference_as_percent_of_the_mean_size": 88.6, "mean_absolute_difference_in_changes_between_members_as_percent_of_their_mean_size": 11.6}}}, {"quantity": "activation energy of that mover's dilute flux in the easiest direction less the perfect crystal's, in eV (with the segregation energy counted)", "methods_and_checks": ["r²SCAN forms and saddles in the DFT code, from a learned potential's search, with the other methods as single points on those structures, scaled to their own lattices. They're at 0 K, with one defect in a small periodic cell. Each migration barrier counts from the lowest state in its own cell, so a boundary that binds the mover can have a higher one than the crystal and still carry more. A migration barrier leaves out the cost of forming the defect. Antisites weren't sought beside a guest, while one of the host's own defects stands for any small group that was found with that atom less or more. Too few measurements could be compared to pass or fail our migration barriers in conducting compounds. The mean error of r²SCAN was 1.56 eV for 3 loosely measured activation energies of guests in films of TiN (205% of their size, with all of ours too high). Such measurements disagree widely, and a film may have open gaps between its grains. The perfect crystal's energy, from which a segregation energy counts, is corrected to a cell of 324 sites, by r²SCAN's change there, in every method. "], "members": [{"member": "Σ3 (112)[1-10] symmetric tilt boundary", "r²SCAN": -0.84, "PBEsol": -0.94, "RPBE": -0.8}, {"member": "Σ11 (113)[1-10] symmetric tilt boundary", "note": "At the boundary a lone Si vacancy's lowest form has antisites in r²SCAN. Those weren't sought systematically beside the guest, so the pair may be only metastable, and its values don't compare with that vacancy's.", "r²SCAN": -1.53, "PBEsol": -1.57, "RPBE": -1.44}, {"member": "Σ5 (310)[001] symmetric tilt boundary", "note": "For P in place of Si, with one Si vacancy, at the boundary: its route along [001] passes a form with an atom on another element's site, and such routes weren't sought systematically. At the boundary a lone Si vacancy's lowest form has antisites in r²SCAN. Those weren't sought systematically beside the guest, so the pair may be only metastable, and its values don't compare with that vacancy's.", "r²SCAN": -1.51, "PBEsol": -1.52, "RPBE": -1.36}], "agreement": {"margin": 0.05, "all methods": {"on_each_member's_sign": {"agree": 3, "disagree": 0}, "on_each_pair's_order": {"agree": 2, "disagree": 0, "too_close_to_tell": 1}}, "PBEsol against r²SCAN": {"on_each_member's_sign": {"agree": 3, "disagree": 0}, "on_each_pair's_order": {"agree": 2, "disagree": 0, "too_close_to_tell": 1}, "mean_difference": -0.05, "mean_absolute_difference_as_percent_of_the_mean_size": 3.9, "mean_absolute_difference_in_changes_between_members_as_percent_of_their_mean_size": 13.0}, "RPBE against r²SCAN": {"on_each_member's_sign": {"agree": 3, "disagree": 0}, "on_each_pair's_order": {"agree": 2, "disagree": 0, "too_close_to_tell": 1}, "mean_difference": 0.0933, "mean_absolute_difference_as_percent_of_the_mean_size": 7.2, "mean_absolute_difference_in_changes_between_members_as_percent_of_their_mean_size": 15.9}}}]}